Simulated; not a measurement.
{"material": "P3₁21 AlPO₄(10-10) on I4₁22 CdAs₂(110)", "family": "junctions of semiconductors and insulators", "design": {"substrate": "CdAs2", "film": "AlPO4", "fit": 1}, "method": "One abrupt interface between two stoichiometric slabs in vacuum, at 0 K, with the film strained to the substrate. Indices are on the axes of each space group's standard setting. Each crystal was relaxed beforehand in r²SCAN+rVV10 in VASP. The learned potential PET-MAD ranked its faces and endings, and with D3 chose the arrangement, and but for magnetic metals and some other magnets set the film's thinning and inner displacements and each slab's far face, which DFT holds as they are. r²SCAN+rVV10 in our DFT code (PAW, 480 eV, dipole correction) relaxed up to 6 Å on each side of the interface, and the same atoms of each slab alone, for up to three pairs of endings. The values are those of the pair with the highest work of separation less the cost of its two cuts, which is the potential's less what the bare slabs gain in DFT. That pair's bare film is then compared, by its shape, with a table, made once beforehand, of the substrates that this library's calculations relaxed for the same cut of its face. Here the most like of them lies clearly above the lowest in a cell that tiles this one, of those with no more paired anions. So the film is also started from that lowest slab, strained to fit, and relaxed and run in the same way as the search's. It ends 0.52 J/m² lower, so the work of separation, the film's bare levels and the dipole are that film's. The field that carries the film's band edges to the interface in the joined cell is still fitted with the search's own film. Band edges are those of the unstrained bulk crystals in HSE06, plus any spin–orbit shift, lined up by the atoms' potentials in each slab's middle, and followed to the interface along any field there. The spin–orbit shifts of CdAs₂ are from r²SCAN in VASP.", "check_against_measurements": {"summary": "The valence offsets were compared with published measurements on 103 pairs, whatever face was measured, and the conduction offsets on 40, many of them derived from measured gaps. They were 0.91 and 0.93 eV off (root mean square). Half of the valence offsets were within 0.38 eV, but 19 missed by over 1 eV, and the worst by 3.9 eV. Sorted afterwards, those with a face that is said to be made neutral by a partly filled plane, or with a warning of a field, did no better than predicting no change, and those with a gap of over 6 eV were about 1.2 eV off. The work and the dipole are unchecked. About a fifth of the library was added after this comparison: most of its magnets, ordered alloys and semimetals, every crystal of over 24 atoms, and those with Pr, Nd or a noble gas.", "properties": {"valence offset": {"bar": "missed, with a mean error in a change of 0.92 eV, against a bar of 0.35 and 1.76 for predicting no change", "least_change_taken_as_resolved": "0.95 eV"}, "conduction offset": {"bar": "missed, with a mean error in a change of 0.70 eV, against a bar of 0.35 and 1.42 for predicting no change", "least_change_taken_as_resolved": "0.95 eV"}}}, "known_limit": "Our DFT code often warns that a k-mesh, which is shifted off Γ, lacks the crystal's symmetry. For 107 bulk crystals with that warning, the HSE06 gaps were within 0.1 eV of VASP's. Its effect on the slabs is untested.", "warnings": ["Nothing tests how far the two crystals would react in time, or whether this interface could be grown. Other faces, endings or oxygen contents can give very different values."], "caution": "Some of these results are doubtful; see the notes after them.", "substrate": {"formula": "CdAs2", "space_group": "I4_122", "lattice_lengths_A": [7.997, 7.997, 4.701], "face": "(110)", "cells_in_the_ending": 2, "outer_planes_before_relaxing": "Cd, As₄ at 1.8 Å, Cd₂ at 2.8 Å", "on_the_relaxed_bare_face": "each element's outermost atom lies at a depth of 0.0 Å for Cd and 1.0 Å for As", "hse06_gap_eV": 0.91, "r2scan_rvv10_gap_without_spin_orbit_coupling_eV": 0.6, "spin_orbit_coupling_included": true, "bare_ionisation_energy_eV": null, "bare_electron_affinity_eV": null}, "film": {"formula": "AlPO4", "space_group": "P3_121", "lattice_lengths_A": [4.892, 4.892, 10.883], "face": "(10-10)", "cells_in_the_ending": 1, "outer_planes_before_relaxing": "O, PO at 1.2 Å, AlO at 1.8 Å, O₂ at 2.4 Å", "on_the_relaxed_bare_face": "each element's outermost atom lies at a depth of 0.0 Å for O, 0.9 Å for P and 1.4 Å for Al", "note": "The lattice lengths are the unstrained crystal's, and the bare levels the strained film's.", "hse06_gap_eV": 7.84, "r2scan_rvv10_gap_without_spin_orbit_coupling_eV": 6.56, "spin_orbit_coupling_included": false, "bare_ionisation_energy_eV": 10.23, "bare_electron_affinity_eV": 2.39}, "fit": "1 cell of AlPO₄(10-10) on 2 of CdAs₂(110), with [1-210] along [001], in 53.2 Å² and 138 atoms; the film is strained by +3.9% and −3.9% in the plane and −0.5% along its normal", "values": {"valence_offset_eV": null, "conduction_offset_eV": null, "work_of_separation_J_per_m2": null, "shortest_distance_across_A": 2.14, "interface_dipole_eV": null, "alignment": null}, "standard_errors": {}, "definitions": {"valence_offset_eV": "The film's valence edge less the substrate's.", "conduction_offset_eV": "The film's conduction edge less the substrate's.", "work_of_separation_J_per_m2": "The energy to part the interface into two relaxed slabs, with the film still strained.", "shortest_distance_across_A": "The shortest distance between an atom of the substrate and one of the film.", "interface_dipole_eV": "How far joining raises the film's levels against the substrate's, from where a common vacuum level puts them."}, "search": ["CdAs₂(110) is made neutral by a partly filled outer plane, and ends, before relaxing and in 2 cells of its face, in Cd, As₄ at 1.8 Å, Cd₂ at 2.8 Å", "AlPO₄ ends, before relaxing and in one cell of its face, in O, PO at 1.2 Å, AlO at 1.8 Å, O₂ at 2.4 Å", "AlPO₄ is chiral, and the search may have laid it in either hand"], "other_endings": [], "bonding": "shortest distance across 2.14 Å (O–Cd, the film's atom first); contacts within 1.17 times their covalent radii and 0.7 Å of both atoms' shortest: O–Cd 1.9 per nm² at 2.14 Å, Al–As 1.9 per nm² at 2.48 Å", "structure": {"cell_A": [[4.701, 0.0, 0.0], [0.0, 11.309, 0.0], [0.0, 0.0, 60.48]], "symbols": "Cd As As As As Cd Cd As As As As Cd Cd As As As As Cd Cd As As As As Cd Cd As As As As Cd Cd As As As As Cd Cd As As As As Cd Cd As As As As Cd O O P Al O O O O Al P O O O O O O P Al Al P O O O O O O Al P O O O O O O P Al Al P O O O O O O Al P O O O O O O P Al Al P O O O O O O Al P O O O O O O P Al Al P O O O O O O Al P O O O O Al P O O", "substrate_atoms": 48, "positions_from_the_learned_potential_A": [[0.02, 11.26, 7.47], [1.86, 1.12, 8.94], [0.64, 4.64, 8.81], [4.06, 6.67, 8.8], [2.84, 10.19, 8.95], [3.63, 3.0, 9.98], [1.07, 8.3, 9.99], [1.73, 4.6, 10.98], [0.58, 1.07, 11.01], [4.13, 10.23, 11.02], [2.97, 6.7, 10.98], [2.35, 0.0, 12.76], [4.7, 5.65, 12.76], [4.11, 1.07, 14.51], [2.94, 4.58, 14.51], [1.76, 6.73, 14.51], [0.59, 10.24, 14.51], [1.18, 2.83, 15.58], [3.53, 8.48, 15.58], [4.11, 4.58, 16.66], [2.94, 1.07, 16.66], [1.76, 10.24, 16.66], [0.59, 6.73, 16.66], [4.7, 0.0, 18.41], [2.35, 5.65, 18.41], [1.76, 1.07, 20.17], [0.59, 4.58, 20.17], [4.11, 6.73, 20.17], [2.94, 10.24, 20.17], [3.53, 2.83, 21.24], [1.18, 8.48, 21.24], [1.76, 4.58, 22.31], [0.59, 1.07, 22.31], [4.11, 10.24, 22.31], [2.94, 6.73, 22.31], [2.4, 0.09, 24.08], [4.62, 5.51, 24.08], [4.16, 1.08, 25.87], [2.81, 4.63, 25.88], [1.7, 6.78, 25.69], [0.63, 10.26, 25.74], [1.21, 2.76, 27.15], [3.56, 8.45, 26.65], [4.1, 4.78, 27.91], [3.12, 1.04, 28.03], [1.98, 10.27, 27.78], [0.59, 6.84, 27.85], [0.81, 8.94, 29.66], [0.95, 0.05, 53.01], [3.6, 10.44, 51.77], [0.41, 10.82, 51.77], [2.7, 9.18, 51.09], [1.04, 9.46, 51.24], [0.59, 0.47, 50.53], [0.39, 6.54, 50.64], [3.19, 8.1, 49.9], [0.09, 0.55, 48.93], [4.22, 6.95, 49.55], [3.34, 5.84, 48.93], [3.18, 11.17, 48.73], [0.29, 7.61, 48.33], [0.28, 2.05, 48.13], [1.0, 10.45, 47.75], [1.07, 4.41, 47.72], [2.52, 10.76, 47.41], [2.62, 5.21, 47.52], [0.11, 8.82, 47.16], [0.23, 3.27, 47.18], [3.2, 9.5, 46.87], [3.5, 3.76, 46.98], [2.6, 0.61, 46.44], [2.55, 6.52, 46.33], [0.74, 2.76, 45.82], [0.8, 8.23, 45.68], [1.66, 1.41, 45.2], [1.67, 7.06, 45.2], [0.8, 5.9, 44.71], [0.73, 0.06, 44.57], [2.55, 7.6, 44.07], [2.62, 2.12, 43.93], [3.48, 10.34, 43.45], [3.35, 4.49, 43.44], [0.2, 10.84, 43.25], [0.22, 5.19, 43.24], [2.57, 8.93, 42.94], [2.56, 3.28, 42.93], [1.0, 9.63, 42.74], [1.13, 3.78, 42.73], [0.27, 0.69, 42.25], [0.2, 6.52, 42.1], [3.09, 2.76, 41.61], [3.15, 8.23, 41.47], [4.01, 1.41, 40.98], [4.02, 7.06, 40.98], [3.15, 5.9, 40.5], [3.08, 0.06, 40.36], [0.2, 7.6, 39.86], [0.27, 2.12, 39.72], [1.13, 10.34, 39.24], [1.0, 4.49, 39.23], [2.56, 10.84, 39.03], [2.57, 5.19, 39.02], [0.22, 8.93, 38.73], [0.21, 3.28, 38.72], [3.35, 9.63, 38.52], [3.48, 3.78, 38.51], [2.62, 0.69, 38.03], [2.55, 6.52, 37.89], [0.74, 2.76, 37.39], [0.8, 8.23, 37.25], [1.66, 1.41, 36.77], [1.67, 7.06, 36.77], [0.8, 5.9, 36.28], [0.73, 0.06, 36.14], [2.53, 7.58, 35.6], [2.67, 2.2, 35.58], [3.51, 10.33, 34.95], [3.22, 4.68, 35.25], [0.23, 10.85, 34.8], [0.11, 5.33, 34.8], [2.61, 8.9, 34.45], [2.6, 3.42, 34.68], [1.06, 9.69, 34.24], [1.06, 3.71, 34.36], [0.27, 0.74, 33.83], [0.12, 6.29, 33.36], [3.32, 3.06, 33.39], [3.18, 8.15, 32.99], [0.2, 2.35, 33.26], [4.17, 7.22, 32.26], [3.39, 6.35, 31.27], [0.53, 8.04, 31.56], [1.14, 2.48, 31.85], [1.4, 4.55, 30.42], [3.08, 4.97, 30.22], [0.68, 3.17, 30.54], [3.9, 3.54, 30.8], [0.9, 2.26, 29.4]], "relaxed_positions_A": [[0.02, 11.26, 7.47], [1.86, 1.12, 8.94], [0.64, 4.64, 8.81], [4.06, 6.67, 8.8], [2.84, 10.19, 8.95], [3.63, 3.0, 9.98], [1.07, 8.3, 9.99], [1.73, 4.6, 10.98], [0.58, 1.07, 11.01], [4.13, 10.23, 11.02], [2.97, 6.7, 10.98], [2.35, 0.0, 12.76], [4.7, 5.65, 12.76], [4.11, 1.07, 14.51], [2.94, 4.58, 14.51], [1.76, 6.73, 14.51], [0.59, 10.24, 14.51], [1.18, 2.83, 15.58], [3.53, 8.48, 15.58], [4.11, 4.58, 16.66], [2.94, 1.07, 16.66], [1.76, 10.24, 16.66], [0.59, 6.73, 16.66], [4.7, 0.0, 18.41], [2.35, 5.65, 18.41], [1.76, 1.07, 20.17], [0.59, 4.58, 20.17], [4.11, 6.73, 20.17], [2.94, 10.24, 20.17], [3.53, 2.83, 21.24], [1.18, 8.48, 21.24], [1.76, 4.58, 22.31], [0.59, 1.07, 22.31], [4.11, 10.24, 22.31], [2.94, 6.73, 22.31], [2.42, 0.06, 24.06], [4.68, 5.55, 24.1], [4.25, 0.95, 25.85], [2.95, 4.51, 25.93], [1.83, 6.66, 25.81], [0.7, 10.11, 25.67], [1.34, 2.57, 27.11], [3.73, 8.28, 26.77], [4.32, 4.61, 27.96], [3.21, 0.89, 28.04], [2.05, 10.14, 27.73], [0.82, 6.67, 28.04], [0.5, 9.09, 29.47], [0.58, 0.32, 52.8], [3.23, 10.72, 51.55], [0.04, 11.1, 51.56], [2.33, 9.46, 50.88], [0.68, 9.74, 51.03], [0.23, 0.75, 50.31], [0.02, 6.81, 50.42], [2.83, 8.38, 49.69], [-0.28, 0.82, 48.72], [3.85, 7.23, 49.33], [2.98, 6.11, 48.71], [2.81, 11.44, 48.51], [-0.07, 7.88, 48.11], [-0.09, 2.33, 47.92], [0.63, 10.73, 47.53], [0.7, 4.69, 47.5], [2.16, 11.03, 47.2], [2.25, 5.48, 47.31], [-0.25, 9.1, 46.95], [-0.14, 3.54, 46.96], [2.83, 9.78, 46.66], [3.14, 4.04, 46.77], [2.24, 0.89, 46.23], [2.18, 6.8, 46.11], [0.37, 3.04, 45.61], [0.44, 8.5, 45.47], [1.29, 1.68, 44.98], [1.3, 7.34, 44.98], [0.43, 6.18, 44.5], [0.37, 0.34, 44.36], [2.19, 7.87, 43.86], [2.25, 2.4, 43.72], [3.11, 10.62, 43.24], [2.98, 4.77, 43.23], [-0.16, 11.12, 43.03], [-0.15, 5.46, 43.02], [2.2, 9.21, 42.73], [2.19, 3.56, 42.72], [0.63, 9.91, 42.53], [0.76, 4.06, 42.52], [-0.1, 0.97, 42.03], [-0.16, 6.8, 41.89], [2.72, 3.04, 41.39], [2.79, 8.5, 41.26], [3.64, 1.68, 40.77], [3.65, 7.34, 40.77], [2.78, 6.18, 40.28], [2.72, 0.34, 40.15], [-0.16, 7.87, 39.65], [-0.1, 2.4, 39.5], [0.76, 10.62, 39.02], [0.63, 4.77, 39.01], [2.19, 11.12, 38.82], [2.2, 5.46, 38.81], [-0.15, 9.21, 38.52], [-0.16, 3.56, 38.51], [2.98, 9.91, 38.31], [3.11, 4.06, 38.3], [2.25, 0.97, 37.82], [2.19, 6.8, 37.67], [0.37, 3.04, 37.18], [0.44, 8.5, 37.04], [1.29, 1.68, 36.55], [1.3, 7.34, 36.55], [0.43, 6.18, 36.07], [0.37, 0.34, 35.93], [2.15, 7.88, 35.4], [2.3, 2.45, 35.37], [3.26, 10.4, 34.79], [2.89, 4.93, 35.22], [-0.13, 11.14, 34.56], [-0.23, 5.5, 34.63], [2.24, 9.13, 34.15], [2.28, 3.71, 34.53], [0.82, 10.13, 33.91], [0.77, 4.0, 34.13], [-0.36, 1.07, 33.68], [-0.12, 6.61, 33.32], [3.1, 3.52, 33.28], [2.78, 8.23, 32.76], [-0.16, 2.61, 32.84], [3.89, 7.36, 32.13], [3.3, 6.26, 31.22], [0.17, 8.23, 31.4], [1.33, 2.15, 31.97], [1.78, 4.13, 30.38], [3.37, 4.79, 30.25], [1.0, 2.84, 30.61], [4.28, 3.44, 31.13], [0.89, 1.91, 29.48]], "largest_force_eV_per_A": 0.034}, "notes_on_the_results": {"warnings": ["Alone, the slab of CdAs₂ has states deep in its gap, as a face that isn't fully reconstructed does. Its bare levels, the dipole and the work may therefore be far from a real surface's, and so may the line-up where the crystals hardly bond.", "Alone, the slab of AlPO₄ has states deep in its gap, as a face that isn't fully reconstructed does. Its bare levels, the dipole and the work may therefore be far from a real surface's, and so may the line-up where the crystals hardly bond.", "The joined cell has rearranged, moving an atom of Cd in CdAs₂ by 3.9 Å and an atom of O in AlPO₄ by 1.8 Å, and another search could end elsewhere.", "Alone, the slab of AlPO₄ has rearranged, moving an atom of O by 1.9 Å. Its bare levels are that slab's, and the work is measured against it.", "The joined cell is the search's own, and wasn't started again from the lower bare film, so it may not be the lowest. A lower one would have a higher work, and could have another line-up and dipole.", "The comparison with measurements had each search's own bare slabs and joined cell, so it doesn't test a work that is found this way."], "why_null": "Values of bare_ionisation_energy_eV, bare_electron_affinity_eV, work_of_separation_J_per_m2, interface_dipole_eV, valence_offset_eV, conduction_offset_eV and alignment that aren't known to be sound are left out."}, "run_times": ["structure search with the learned potential PET-MAD and D3 (138 atoms): 602 s on 16 vCPUs (AMD EPYC).", "r²SCAN+rVV10 potentials and edges of a bulk crystal in our DFT code, 2 runs (6 to 18 atoms): 5 to 7 s each on 16 vCPUs (AMD EPYC).", "HSE06 band edges of a bulk crystal in our DFT code, 2 runs (6 to 18 atoms): 13 to 24 s each on 16 vCPUs (AMD EPYC).", "r²SCAN+rVV10 relaxation of a slab in our DFT code, 3 runs (48 to 138 atoms): 92 to 917 s each on 16 vCPUs (AMD EPYC).", "r²SCAN+rVV10 single point of a slab in our DFT code, 3 runs (48 to 138 atoms): 49 to 208 s each on 16 vCPUs (AMD EPYC).", "r²SCAN+rVV10 relaxation of the film that starts from the table's slab in our DFT code (90 atoms): 126 s on 16 vCPUs (Intel Xeon).", "r²SCAN+rVV10 single point of the film that starts from the table's slab in our DFT code (90 atoms): 104 s on 16 vCPUs (Intel Xeon).", "HSE06 band edges of CdAs₂, at listed points and over the zone, in our DFT code (6 atoms): 24 s on 16 vCPUs (AMD EPYC).", "HSE06 band edges of AlPO₄, at listed points and over the zone, in our DFT code (18 atoms): 22 s on 16 vCPUs (AMD EPYC)."]}